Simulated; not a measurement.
{"material": "P6₃/m Sr₃GaN₃(0001) on R-3m YOF(0001)", "family": "junctions of semiconductors and insulators", "design": {"substrate": "YOF", "film": "Sr3GaN3", "fit": 1}, "method": "One abrupt interface between two stoichiometric slabs in vacuum, at 0 K, with the film strained to the substrate. Indices are on the axes of each space group's standard setting. Each crystal was relaxed beforehand in r²SCAN+rVV10 in VASP. The learned potential PET-MAD ranked its faces and endings, and with D3 chose the arrangement, and but for magnetic metals and some other magnets set the film's thinning and inner displacements and each slab's far face, which DFT holds as they are. r²SCAN+rVV10 in our DFT code (PAW, 480 eV, dipole correction) relaxed up to 6 Å on each side of the interface, and the same atoms of each slab alone, for up to three pairs of endings. The values are those of the pair with the highest work of separation less the cost of its two cuts, which is the potential's less what the bare slabs gain in DFT. Band edges are those of the unstrained bulk crystals in HSE06, plus any spin–orbit shift from r²SCAN in VASP, lined up by the atoms' potentials in each slab's middle, and followed to the interface along any field there.", "check_against_measurements": {"summary": "The valence offsets were compared with published measurements on 103 pairs, whatever face was measured, and the conduction offsets on 40, many of them derived from measured gaps. They were 0.91 and 0.93 eV off (root mean square). Half of the valence offsets were within 0.38 eV, but 19 missed by over 1 eV, and the worst by 3.9 eV. Sorted afterwards, those with a face that is said to be made neutral by a partly filled plane, or with a warning of a field, did no better than predicting no change, and those with a gap of over 6 eV were about 1.2 eV off. The work and the dipole are unchecked. About a fifth of the library was added after this comparison: most of its magnets, ordered alloys and semimetals, every crystal of over 24 atoms, and those with Pr, Nd or a noble gas.", "properties": {"valence offset": {"bar": "missed, with a mean error in a change of 0.92 eV, against a bar of 0.35 and 1.76 for predicting no change", "least_change_taken_as_resolved": "0.95 eV"}, "conduction offset": {"bar": "missed, with a mean error in a change of 0.70 eV, against a bar of 0.35 and 1.42 for predicting no change", "least_change_taken_as_resolved": "0.95 eV"}}}, "known_limit": "Our DFT code often warns that a k-mesh, which is shifted off Γ, lacks the crystal's symmetry. For 107 bulk crystals with that warning, the HSE06 gaps were within 0.1 eV of VASP's. Its effect on the slabs is untested.", "warnings": ["Nothing tests how far the two crystals would react in time, or whether this interface could be grown. Other faces, endings or oxygen contents can give very different values."], "substrate": {"formula": "YOF", "space_group": "R-3m", "lattice_lengths_A": [3.786, 3.786, 18.832], "face": "(0001)", "cells_in_the_ending": 1, "outer_planes_before_relaxing": "F, Y at 1.0 Å, O at 1.6 Å", "on_the_relaxed_bare_face": "each element's outermost atom lies at a depth of 0.0 Å for F, 1.1 Å for Y and 1.6 Å for O", "hse06_gap_eV": 6.66, "r2scan_rvv10_gap_without_spin_orbit_coupling_eV": 5.47, "spin_orbit_coupling_included": true, "bare_ionisation_energy_eV": 7.53, "bare_electron_affinity_eV": 0.87}, "film": {"formula": "Sr3GaN3", "space_group": "P6_3/m", "lattice_lengths_A": [7.549, 7.549, 5.401], "face": "(0001)", "cells_in_the_ending": 1, "outer_planes_before_relaxing": "Sr₃GaN₃, Sr₃GaN₃ at 2.7 Å", "on_the_relaxed_bare_face": "each element's outermost atom lies at a depth of 0.0 Å for Ga, 0.1 Å for Sr and 0.2 Å for N", "note": "The lattice lengths are the unstrained crystal's, and the bare levels the strained film's.", "hse06_gap_eV": 1.42, "r2scan_rvv10_gap_without_spin_orbit_coupling_eV": 0.83, "spin_orbit_coupling_included": true, "bare_ionisation_energy_eV": 4.11, "bare_electron_affinity_eV": 2.69}, "fit": "1 cell of Sr₃GaN₃(0001) on 4 of YOF(0001), with [2-1-10] along [1-210], in 49.7 Å² and 135 atoms; the film is strained by +0.3% and +0.3% in the plane and −0.1% along its normal", "values": {"valence_offset_eV": 3.29, "conduction_offset_eV": -1.95, "work_of_separation_J_per_m2": 0.61, "shortest_distance_across_A": 2.5, "interface_dipole_eV": -0.13, "alignment": "straddling (type I), with the lower conduction edge in Sr₃GaN₃ and the higher valence edge in Sr₃GaN₃"}, "standard_errors": {}, "definitions": {"valence_offset_eV": "The film's valence edge less the substrate's.", "conduction_offset_eV": "The film's conduction edge less the substrate's.", "work_of_separation_J_per_m2": "The energy to part the interface into two relaxed slabs, with the film still strained.", "shortest_distance_across_A": "The shortest distance between an atom of the substrate and one of the film.", "interface_dipole_eV": "How far joining raises the film's levels against the substrate's, from where a common vacuum level puts them."}, "search": ["the learned potential PET-MAD, with D3's dispersion, relaxed 32 placings, and has a work of separation of 0.81 J/m² for this one", "YOF ends, before relaxing and in one cell of its face, in F, Y at 1.0 Å, O at 1.6 Å", "Sr₃GaN₃ ends, before relaxing and in one cell of its face, in Sr₃GaN₃, Sr₃GaN₃ at 2.7 Å"], "other_endings": [], "bonding": "shortest distance across 2.50 Å (Ga–F, the film's atom first); contacts within 1.17 times their covalent radii and 0.7 Å of both atoms' shortest: Sr–F 6.0 per nm² at 2.55–2.56 Å", "structure": {"cell_A": [[7.572, 0.0, 0.0], [-3.786, 6.558, 0.0], [0.0, 0.0, 56.0]], "symbols": "F Y O O Y F F Y O O Y F F Y O O Y F F Y O O Y F F Y O O Y F F Y O O Y F F Y O O Y F F Y O O Y F F Y O O Y F F Y O O Y F F Y O O Y F F Y O O Y F Sr Sr Sr Ga N N N Sr Sr Sr Ga N N N Sr Sr Sr Ga N N N Sr Sr Sr Ga N N N Sr Sr Sr Ga N N N Sr Sr Sr Ga N N N Sr Sr Sr Ga N N N Sr Sr Sr Ga N N N Sr Sr Sr Ga N N N", "substrate_atoms": 72, "positions_from_the_learned_potential_A": [[1.9, 1.1, 7.14], [0.0, 2.19, 8.2], [0.0, 0.0, 8.77], [0.0, 2.19, 10.46], [5.68, 3.28, 11.02], [1.89, 1.09, 12.08], [1.89, 3.28, 13.44], [1.89, 1.09, 14.48], [0.0, 2.19, 15.04], [1.89, 1.09, 16.75], [0.0, 2.19, 17.31], [0.0, 0.0, 18.36], [0.01, 2.18, 19.76], [5.68, 3.28, 20.76], [1.9, 1.09, 21.36], [1.9, 3.27, 23.12], [1.88, 1.06, 23.6], [-0.12, 2.23, 24.77], [0.0, 4.38, 7.14], [-1.89, 5.46, 8.2], [-1.89, 3.28, 8.77], [-1.89, 5.47, 10.46], [7.57, 0.0, 11.02], [0.0, 4.37, 12.08], [-0.0, 6.56, 13.44], [0.0, 4.37, 14.48], [-1.89, 5.46, 15.04], [-0.0, 4.37, 16.75], [-1.89, 5.46, 17.31], [-1.89, 3.28, 18.36], [-1.89, 5.46, 19.76], [-3.78, 6.56, 20.75], [0.0, 4.36, 21.36], [0.02, 6.54, 23.03], [-0.01, 4.39, 23.61], [-1.89, 5.46, 24.57], [5.68, 1.1, 7.14], [3.79, 2.19, 8.2], [3.79, 0.0, 8.77], [3.79, 2.19, 10.46], [1.89, 3.28, 11.02], [5.68, 1.09, 12.08], [5.68, 3.28, 13.44], [5.68, 1.09, 14.48], [3.79, 2.19, 15.04], [5.68, 1.09, 16.75], [3.79, 2.19, 17.31], [3.79, 0.0, 18.36], [3.78, 2.19, 19.76], [1.89, 3.27, 20.78], [5.68, 1.09, 21.31], [5.67, 3.26, 23.04], [5.68, 1.08, 23.52], [3.78, 2.01, 24.77], [3.79, 4.38, 7.14], [1.89, 5.46, 8.2], [1.89, 3.28, 8.77], [1.89, 5.47, 10.46], [3.79, 0.0, 11.02], [3.79, 4.37, 12.08], [3.79, 6.56, 13.44], [3.79, 4.37, 14.48], [1.89, 5.46, 15.04], [3.79, 4.37, 16.75], [1.89, 5.46, 17.31], [1.89, 3.28, 18.36], [1.89, 5.46, 19.76], [0.0, 6.55, 20.75], [3.78, 4.37, 21.36], [7.57, 0.01, 23.02], [3.81, 4.37, 23.6], [2.03, 5.54, 24.78], [-0.47, 2.77, 48.71], [2.72, 5.47, 48.71], [3.46, 1.35, 48.71], [-1.89, 5.38, 48.86], [0.03, 5.28, 48.69], [4.64, 3.76, 48.7], [1.02, 0.53, 48.69], [4.35, 3.68, 46.06], [1.1, 0.83, 46.06], [0.26, 5.08, 46.06], [5.69, 1.01, 46.1], [3.79, 1.21, 46.09], [-0.76, 2.56, 46.09], [2.68, 5.82, 46.09], [-0.52, 2.72, 43.38], [2.7, 5.53, 43.38], [3.53, 1.34, 43.38], [-1.88, 5.38, 43.38], [0.01, 5.22, 43.38], [4.6, 3.82, 43.38], [1.09, 0.55, 43.38], [4.32, 3.68, 40.68], [1.11, 0.86, 40.68], [0.28, 5.05, 40.68], [5.69, 1.01, 40.68], [3.79, 1.17, 40.68], [-0.79, 2.57, 40.68], [2.71, 5.85, 40.68], [-0.52, 2.72, 37.98], [2.7, 5.53, 37.98], [3.53, 1.34, 37.98], [-1.88, 5.38, 37.98], [0.01, 5.22, 37.98], [4.6, 3.82, 37.98], [1.09, 0.55, 37.98], [4.32, 3.68, 35.28], [1.11, 0.86, 35.28], [0.28, 5.05, 35.28], [5.69, 1.01, 35.28], [3.79, 1.17, 35.28], [-0.79, 2.57, 35.28], [2.71, 5.85, 35.28], [-0.52, 2.72, 32.59], [2.7, 5.53, 32.59], [3.53, 1.34, 32.58], [-1.88, 5.38, 32.59], [0.01, 5.22, 32.58], [4.6, 3.82, 32.59], [1.09, 0.55, 32.58], [4.35, 3.68, 29.88], [1.1, 0.84, 29.88], [0.26, 5.08, 29.88], [5.69, 1.02, 29.89], [3.79, 1.21, 29.92], [-0.77, 2.56, 29.92], [2.68, 5.83, 29.92], [-0.47, 2.75, 27.22], [2.69, 5.49, 27.22], [3.48, 1.38, 27.22], [-1.89, 5.4, 27.12], [0.02, 5.26, 27.27], [4.62, 3.81, 27.28], [1.06, 0.56, 27.28]], "relaxed_positions_A": [[1.9, 1.1, 7.14], [0.0, 2.19, 8.2], [0.0, 0.0, 8.77], [0.0, 2.19, 10.46], [5.68, 3.28, 11.02], [1.89, 1.09, 12.08], [1.89, 3.28, 13.44], [1.89, 1.09, 14.48], [0.0, 2.19, 15.04], [1.89, 1.09, 16.75], [0.0, 2.19, 17.31], [0.0, 0.0, 18.36], [0.01, 2.19, 19.73], [5.68, 3.28, 20.77], [1.89, 1.09, 21.36], [1.89, 3.28, 23.1], [1.86, 1.07, 23.63], [-0.11, 2.25, 24.69], [0.0, 4.38, 7.14], [-1.89, 5.46, 8.2], [-1.89, 3.28, 8.77], [-1.89, 5.47, 10.46], [7.57, 0.0, 11.02], [0.0, 4.37, 12.08], [0.0, 6.56, 13.44], [0.0, 4.37, 14.48], [-1.89, 5.46, 15.04], [0.0, 4.37, 16.75], [-1.89, 5.46, 17.31], [-1.89, 3.28, 18.36], [-1.89, 5.46, 19.73], [-3.78, 6.55, 20.77], [0.0, 4.36, 21.36], [0.02, 6.55, 23.01], [-0.0, 4.4, 23.64], [-1.89, 5.46, 24.49], [5.68, 1.1, 7.14], [3.79, 2.19, 8.2], [3.79, 0.0, 8.77], [3.79, 2.19, 10.46], [1.89, 3.28, 11.02], [5.68, 1.09, 12.08], [5.68, 3.28, 13.44], [5.68, 1.09, 14.48], [3.79, 2.19, 15.04], [5.68, 1.09, 16.75], [3.79, 2.19, 17.31], [3.79, 0.0, 18.36], [3.78, 2.19, 19.73], [1.89, 3.27, 20.8], [5.68, 1.09, 21.3], [5.67, 3.26, 23.02], [5.68, 1.09, 23.52], [3.77, 2.03, 24.69], [3.79, 4.38, 7.14], [1.89, 5.46, 8.2], [1.89, 3.28, 8.77], [1.89, 5.47, 10.46], [3.79, 0.0, 11.02], [3.79, 4.37, 12.08], [3.79, 6.56, 13.44], [3.79, 4.37, 14.48], [1.89, 5.46, 15.04], [3.79, 4.37, 16.75], [1.89, 5.46, 17.31], [1.89, 3.28, 18.36], [1.89, 5.45, 19.73], [-0.0, 6.55, 20.77], [3.78, 4.36, 21.35], [7.56, 0.01, 23.01], [3.82, 4.35, 23.62], [2.03, 5.53, 24.7], [-0.48, 2.79, 48.61], [2.72, 5.49, 48.61], [3.45, 1.38, 48.61], [-1.89, 5.4, 48.77], [0.03, 5.31, 48.6], [4.64, 3.79, 48.6], [1.02, 0.56, 48.6], [4.35, 3.7, 45.97], [1.09, 0.86, 45.97], [0.26, 5.1, 45.97], [5.68, 1.04, 46.0], [3.78, 1.23, 45.99], [-0.76, 2.58, 45.99], [2.67, 5.85, 45.99], [-0.52, 2.74, 43.28], [2.69, 5.56, 43.28], [3.52, 1.36, 43.28], [-1.89, 5.41, 43.28], [0.01, 5.25, 43.28], [4.6, 3.84, 43.28], [1.09, 0.57, 43.28], [4.32, 3.7, 40.59], [1.11, 0.88, 40.58], [0.27, 5.08, 40.58], [5.69, 1.03, 40.58], [3.79, 1.19, 40.58], [-0.8, 2.6, 40.58], [2.71, 5.87, 40.59], [-0.52, 2.74, 37.89], [2.69, 5.56, 37.89], [3.52, 1.36, 37.88], [-1.89, 5.41, 37.89], [0.01, 5.25, 37.89], [4.6, 3.84, 37.89], [1.09, 0.57, 37.88], [4.32, 3.7, 35.19], [1.11, 0.88, 35.19], [0.27, 5.08, 35.19], [5.69, 1.03, 35.19], [3.79, 1.19, 35.19], [-0.8, 2.6, 35.19], [2.71, 5.87, 35.19], [-0.52, 2.74, 32.49], [2.69, 5.56, 32.49], [3.52, 1.36, 32.49], [-1.89, 5.41, 32.49], [0.01, 5.25, 32.49], [4.6, 3.84, 32.49], [1.09, 0.57, 32.49], [4.36, 3.71, 29.8], [1.09, 0.86, 29.8], [0.25, 5.11, 29.8], [5.68, 1.04, 29.79], [3.78, 1.23, 29.8], [-0.77, 2.59, 29.8], [2.68, 5.86, 29.8], [-0.48, 2.77, 27.16], [2.68, 5.52, 27.16], [3.49, 1.41, 27.16], [-1.89, 5.42, 26.99], [0.02, 5.26, 27.1], [4.6, 3.84, 27.11], [1.08, 0.59, 27.12]], "largest_force_eV_per_A": 0.053}, "run_times": ["structure search with the learned potential PET-MAD and D3 (135 atoms): 232 s on 16 vCPUs (AMD EPYC).", "r²SCAN+rVV10 potentials and edges of a bulk crystal in our DFT code, 2 runs (6 to 14 atoms): 10 to 11 s each on 16 vCPUs (AMD EPYC).", "HSE06 band edges of a bulk crystal in our DFT code, 2 runs (6 to 14 atoms): 9 to 19 s each on 16 vCPUs (AMD EPYC).", "r²SCAN+rVV10 relaxation of a slab in our DFT code, 3 runs (63 to 135 atoms): 93 to 895 s each on 16 vCPUs (AMD EPYC).", "r²SCAN+rVV10 single point of a slab in our DFT code, 3 runs (63 to 135 atoms): 39 to 163 s each on 16 vCPUs (AMD EPYC)."]}